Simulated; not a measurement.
{"formula": "Ra2CeS4", "space_group": "Pbam", "property": "Bader charges", "method": {"name": "r²SCAN+rVV10, with Bader's analysis of the density", "program": "our DFT code", "known_error": "In our tests on over 100 crystals, our DFT code's and VASP's mean charges of an element differed by 0.01 e in the median, and by about 0.3 e at most, in perchlorates, where our DFT code's match a calculation with all the electrons."}, "notes": ["A Bader charge is not an oxidation state: in a salt it's usually smaller, and in an alloy it also counts how the atoms share the space.", "Our own script averages the atoms' charges, and gives any maximum of the density on a bond between two like atoms of a non-metal or metalloid to those atoms.", "The values leave out spin–orbit coupling.", "The remaining notes are on the crystal's structure and ground state.", "Nearly all the compounds of Ra from which the hull is built are copies of like elements' compounds, so a missing competing phase is likelier than usual.", "r²SCAN leaves the 4f electron of trivalent Ce at the Fermi level, which can make an insulator a metal. A partly filled 4f shell has several states in r²SCAN, and a calculation can end in one that is up to 0.1 eV per atom above the lowest.", "The gap in r²SCAN+rVV10 is typically 20 to 30% too narrow, by our tests.", "With spin–orbit coupling a gap in r²SCAN+rVV10 is usually too narrow, so it needn't be nearer the real one than the gap without."], "caution": "The crystal's structure or ground state is in some doubt; see the notes after the results.", "structure": {"cell": {"a": 7.912, "b": 12.584, "c": 4.397}, "sites": [["Ra", "4g", 0.0768, 0.3206, 0], ["Ce", "2b", 0, 0, 0.5], ["S", "4g", 0.2092, 0.0519, 0], ["S", "4h", 0.1336, 0.8062, 0.5]], "relaxed_in": "r²SCAN+rVV10", "starting_structure": "a guess, made by putting other elements into another crystal's structure, with its cell estimated from like compounds, by learned potentials and a fit to DFT's volumes"}, "values": {"mean_charges_e": {"Ra": 1.51, "Ce": 1.99, "S": -1.25}, "mean_basin_volumes_Å3": {"Ra": 31.4, "Ce": 19.2, "S": 33.7}}, "ground_state": {"method": "r²SCAN+rVV10", "program": "our DFT code", "energy_above_hull_meV_per_atom": 15, "magnetic_order": "none"}, "notes_on_the_results": {"notes": ["The remaining notes are on the crystal's structure and ground state.", "Its Ce comes out tetravalent, with no moment, which is doubtful in a compound without N, O, F or Cl: in our tests Ce was trivalent in all 30 such compounds that had a gap and a measured structure, though most of their formulas ask for that. So the real crystal, if it exists, may have moments on Ce, and then a narrower gap or none, whatever the method's usual error."]}, "run_times": {"this_property": ["Our DFT code, r²SCAN+rVV10 single point with Bader charges (14 atoms, 135 k-points): 31 s on 16 vCPUs (Intel Xeon)."]}}